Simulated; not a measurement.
{"series": "Core-level shifts of Ti in bixbyite In₂O₃", "what_changes": "its site, its partner and the charge", "about": "These values are gathered from the members' own records, and the series may have further members that aren't given here. A pair of members is compared in the methods that have both. The methods disagree on it if two put it in opposite orders, each by more than any stated margin, and it's otherwise too close to tell if one is within that margin. Signs are counted likewise. A percentage is null where the mean size is within the margin. Agreement between methods doesn't show that they're right.", "quantities": [{"quantity": "its Ti 2p shift, against the line of Ti_In(+1) in the same crystal, in eV", "methods_and_checks": ["Each is a ΔSCF shift in VASP, with a whole core hole, on r²SCAN's structure in a cell of 160 sites, and is positive for a higher binding energy. A small v is a vacancy. This method missed its lab check: r²SCAN's shifts of hosts' atoms were a mean 56% off those measured for the same bonds at surfaces, at interfaces and in films, mostly too large at charged defects and too small at neutral ones, and its shifts of guests were 89% off. That of Si–H in silicon had the wrong sign, and no metal's line was checked."], "members": [{"member": "C_O–Ti_In(+1)", "note": "The Ti has 1 C at 1.94 Å and 5 O at 2.00 to 2.10 Å. The site of In that holds Ti is of kind 2 of 2, which has 6 O at 2.13 to 2.23 Å in the perfect crystal. With the hole the far atoms feel only part of the charge that they do of a hole in the perfect crystal (67% in r²SCAN, 69% in HSE06 and 67% in PBEsol). So some charge may have fallen towards that hole, or another final state may lie close by, and this shift is less sure.", "r²SCAN": -1.66, "HSE06": -1.99, "PBEsol": -1.47}, {"member": "Ga_In–Ti_In(+1)", "note": "The Ti has 6 O at 1.86 to 2.17 Å. The site of In that holds Ga is of kind 2 of 2, which has 6 O at 2.13 to 2.23 Å in the perfect crystal. The site of In that holds Ti is of kind 2 of 2, which has 6 O at 2.13 to 2.23 Å in the perfect crystal.", "r²SCAN": -0.15, "HSE06": -0.18, "PBEsol": -0.13}, {"member": "Mg_In–Ti_In(0)", "note": "The Ti has 6 O at 1.90 to 2.16 Å. The site of In that holds Mg is of kind 1 of 2, which has 6 O at 2.18 Å in the perfect crystal. The site of In that holds Ti is of kind 2 of 2, which has 6 O at 2.13 to 2.23 Å in the perfect crystal.", "r²SCAN": -0.39, "HSE06": -0.41, "PBEsol": -0.36}, {"member": "N_O–Ti_In(+2)", "note": "The Ti has 1 N at 1.93 Å and 5 O at 1.98 to 2.06 Å. The site of In that holds Ti is of kind 2 of 2, which has 6 O at 2.13 to 2.23 Å in the perfect crystal.", "r²SCAN": -0.34, "HSE06": -0.44, "PBEsol": -0.3}, {"member": "N_O–Ti_In(0)", "note": "The Ti has 1 N at 1.86 Å and 5 O at 2.00 to 2.32 Å. The site of In that holds Ti is of kind 2 of 2, which has 6 O at 2.13 to 2.23 Å in the perfect crystal.", "r²SCAN": -1.16, "HSE06": -1.29, "PBEsol": -1.06}, {"member": "Si_In–Ti_In(+2)", "note": "The Ti has 6 O at 1.85 to 2.35 Å. The site of In that holds Si is of kind 2 of 2, which has 6 O at 2.13 to 2.23 Å in the perfect crystal. The site of In that holds Ti is of kind 2 of 2, which has 6 O at 2.13 to 2.23 Å in the perfect crystal.", "r²SCAN": 0.1, "HSE06": 0.08, "PBEsol": 0.1}, {"member": "Ti_In–O_i(+1)", "note": "The Ti has 7 O at 1.97 to 2.15 Å. The site of In that holds Ti is of kind 2 of 2, which has 6 O at 2.13 to 2.23 Å in the perfect crystal.", "r²SCAN": -0.07, "HSE06": -0.09, "PBEsol": -0.08}, {"member": "Ti_In–O_i(-1)", "note": "The Ti has 7 O at 1.81 to 2.61 Å. The site of In that holds Ti is of kind 2 of 2, which has 6 O at 2.13 to 2.23 Å in the perfect crystal.", "r²SCAN": -1.15, "HSE06": -1.23, "PBEsol": -1.08}, {"member": "Ti_In–Zn_In(0)", "note": "The Ti has 6 O at 1.86 to 2.14 Å. The site of In that holds Ti is of kind 1 of 2, which has 6 O at 2.18 Å in the perfect crystal. The site of In that holds Zn is of kind 2 of 2, which has 6 O at 2.13 to 2.23 Å in the perfect crystal.", "r²SCAN": -0.46, "HSE06": -0.42, "PBEsol": -0.44}, {"member": "Ti_In–v_In(-2)", "note": "The Ti has 6 O at 1.82 to 2.23 Å. The empty site of In is of kind 1 of 2, which has 6 O at 2.18 Å in the perfect crystal. The site of In that holds Ti is of kind 2 of 2, which has 6 O at 2.13 to 2.23 Å in the perfect crystal.", "r²SCAN": -1.3, "HSE06": -1.37, "PBEsol": -1.24}], "agreement": {"margin": 0.1, "all methods": {"on_each_member's_sign": {"agree": 8, "disagree": 0, "too_close_to_tell": 2}, "on_each_pair's_order": {"agree": 39, "disagree": 0, "too_close_to_tell": 6}}, "HSE06 against r²SCAN": {"on_each_member's_sign": {"agree": 8, "disagree": 0, "too_close_to_tell": 2}, "on_each_pair's_order": {"agree": 39, "disagree": 0, "too_close_to_tell": 6}, "mean_difference": -0.076, "mean_absolute_difference_as_percent_of_the_mean_size": 12.4, "mean_absolute_difference_in_changes_between_members_as_percent_of_their_mean_size": 14.8}, "PBEsol against r²SCAN": {"on_each_member's_sign": {"agree": 8, "disagree": 0, "too_close_to_tell": 2}, "on_each_pair's_order": {"agree": 41, "disagree": 0, "too_close_to_tell": 4}, "mean_difference": 0.052, "mean_absolute_difference_as_percent_of_the_mean_size": 8.0, "mean_absolute_difference_in_changes_between_members_as_percent_of_their_mean_size": 9.0}}}]}